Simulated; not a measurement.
{"series": "Adsorption of ethyl compounds, EtX, on fluorinated β-Ga₂O₃(010), with 2.9 terminal F and 8.7 bridging F per nm²", "what_changes": "the head group X", "about": "These values are gathered from the members' own records, and the series may have further members that aren't given here. A pair of members is compared in the methods that have both. The methods disagree on it if two put it in opposite orders, each by more than any stated margin, and it's otherwise too close to tell if one is within that margin. Signs are counted likewise. A percentage is null where the mean size is within the margin. Agreement between methods doesn't show that they're right.", "quantities": [{"quantity": "adsorption energy, in eV", "methods_and_checks": ["Plane-wave PAW DFT, with one adsorbate in a periodic slab's cell. A learned potential proposed the poses, r²SCAN+rVV10 relaxed the best, and the other functionals took its lowest structure, which they relaxed again on metals and left as it was elsewhere, so another form may be lower in them. Each value is for the lowest structure found in which the adsorbate stays whole, counted from the clean slab and the free adsorbate, and is negative for binding. A member that reacted in every start, or in effect in its lowest structure, is missing. Reactions weren't searched for and no barrier was calculated, so a member with no remark on a lower product may be only metastable too. Members can also differ in their cell, as each one's coverage shows, and unlike surfaces in their slab's thickness and in how fully they're ended."], "members": [{"member": "C2H6", "note": "0.7 per nm²; H partly bonded to the surface's Ga at 2.19 Å; counted from a metastable form of the clean slab; its class is unchecked against measurements", "r²SCAN+rVV10": -0.42, "rev-vdW-DF2": -0.31, "RPBE-D3": -0.28, "HSE06-D3": -0.34, "ωB97M-V": -0.4}, {"member": "EtOH", "note": "0.7 per nm²; O bonded to the surface's Ga at 1.95 Å, hydrogen-bonded; counted from a metastable form of the clean slab; its class is unchecked against measurements", "r²SCAN+rVV10": -1.95, "rev-vdW-DF2": -1.69, "RPBE-D3": -1.47, "HSE06-D3": -1.81, "ωB97M-V": -1.88}, {"member": "EtSH", "note": "0.7 per nm²; S bonded to the surface's Ga at 2.36 Å, hydrogen-bonded, with 1 Ga–F bond of the slab opened; counted from a metastable form of the clean slab; its class is unchecked against measurements", "r²SCAN+rVV10": -1.71, "rev-vdW-DF2": -1.53, "RPBE-D3": -1.4, "HSE06-D3": -1.69, "ωB97M-V": -1.6}], "agreement": {"margin": 0.05, "all methods": {"on_each_member's_sign": {"agree": 3, "disagree": 0}, "on_each_pair's_order": {"agree": 3, "disagree": 0}}, "rev-vdW-DF2 against r²SCAN+rVV10": {"on_each_member's_sign": {"agree": 3, "disagree": 0}, "on_each_pair's_order": {"agree": 3, "disagree": 0}, "mean_difference": 0.183, "mean_absolute_difference_as_percent_of_the_mean_size": 13.5, "mean_absolute_difference_in_changes_between_members_as_percent_of_their_mean_size": 9.8}, "RPBE-D3 against r²SCAN+rVV10": {"on_each_member's_sign": {"agree": 3, "disagree": 0}, "on_each_pair's_order": {"agree": 3, "disagree": 0}, "mean_difference": 0.31, "mean_absolute_difference_as_percent_of_the_mean_size": 22.8, "mean_absolute_difference_in_changes_between_members_as_percent_of_their_mean_size": 22.2}, "HSE06-D3 against r²SCAN+rVV10": {"on_each_member's_sign": {"agree": 3, "disagree": 0}, "on_each_pair's_order": {"agree": 3, "disagree": 0}, "mean_difference": 0.08, "mean_absolute_difference_as_percent_of_the_mean_size": 5.9, "mean_absolute_difference_in_changes_between_members_as_percent_of_their_mean_size": 7.8}, "ωB97M-V against r²SCAN+rVV10": {"on_each_member's_sign": {"agree": 3, "disagree": 0}, "on_each_pair's_order": {"agree": 3, "disagree": 0}, "mean_difference": 0.0667, "mean_absolute_difference_as_percent_of_the_mean_size": 4.9, "mean_absolute_difference_in_changes_between_members_as_percent_of_their_mean_size": 5.9}}}]}